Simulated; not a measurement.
{"reaction": "Ru(EtCp)(dmpd) + Si(NH2)4 → Ru(NHSi(NH2)3)(dmpd) + EtCpH", "site": "Si(NH2)4 stands for an amino group. The surface is silicon nitride.", "what": "Exchange. It breaks Ru–C and H–N, and makes Ru–N and H–C.", "abbreviations": {"dmpd": "2,4-dimethylpentadienyl, C7H11", "EtCpH": "1-ethylcyclopentadiene, C7H10", "EtCp": "ethylcyclopentadienyl, C7H9"}, "about": "In area-selective deposition, unwanted growth often starts at a few sites or flaws of the surface that should stay bare. This is one first reaction at such a site, of a precursor, a fragment of one, an inhibitor, a co-reactant or a by-product. The second reactant is a small molecule that stands for one site of a surface, and its other groups only cap the bonds that would go on into the solid. It's free in the gas, so it lacks the solid's stiffness, crowding and neighbouring sites, and a cap that bends round and binds can set a value or a trend. Each molecule is taken as a monomer, though some dimerise, as many of Al's do. The entropies and rates are those of two free molecules, so they don't give a chance of sticking to a surface. The reaction was listed by rule, so the same pair may react faster in another way, and its molecules may never have been made. A complex may be held by a cap, and needn't be the lowest. Formulas show which atoms were joined at the start, and no multiple bonds.", "method": {"program": "PySCF 2.15.1, in Gaussian basis sets with density fitting. Elements beyond Kr have scalar-relativistic core potentials, and lighter ones no relativity.", "search": "The learned potential OrbMol-v2 searched each molecule's shapes, conformers and spins. It sought the path from random guesses with the bonds half made, and by drawing the free molecules together, and followed each saddle down on both sides. Isomers of one complex are taken to interconvert freely.", "structures": "The lowest few forms of each molecule and the lowest path's saddles were relaxed in ωB97X-D3(BJ), in def2-TZVP with def2-SVP on C and H. So were that path's intermediates, and the reactants' complex and the deepest one where the potential binds them by over 34 kJ/mol, in one whole spin. That functional also gave the harmonic vibrations (by finite differences), the dipoles, the Mayer bond orders and the Hirshfeld charges, whose free atoms are spherical, spin-restricted Hartree–Fock ones.", "energies": "Single points on those structures in def2-TZVPD, with no counterpoise correction. ωB97M-V is the main method, and each molecule has the spin that is lowest in it. Open shells are unrestricted, and so is a singlet saddle, pair's complex or molecule with a partly filled d shell, where ωB97X-D3(BJ) finds that lower. Those states were tested for stability only in that functional, from which the others start. The d⁰ molecules of Cr, Ru and Os were tested too, unless a doubt says otherwise, but are taken as open shells only where all four functionals prefer that by 8 kJ/mol or more, since exact exchange favours it. Other singlet molecules are restricted and untested. r²SCAN has no exact exchange, and usually puts barriers too low. Spin–orbit coupling is left out, but for the levels of free O, OH and halogen atoms, which are from separate first-order PBE0 runs in our DFT code.", "thermal_terms": "Ideal gases at 1 bar, of rigid rotors with unscaled harmonic vibrations, each in one conformer. The entropy of modes under about 100 cm⁻¹ is damped by Grimme's formula. All the methods share these terms.", "rates": "Transition-state theory from the free reactants over each saddle, with Eckart's tunnelling. That is in series with their meeting, as hard spheres 5 Å across, and with the products' parting, by detailed balance with such a meeting (or for a single product, with its falling apart at kT/h). They're forward rates, in the limit of high pressure, with any complex in a steady state. An error of 10 kJ/mol changes one eightfold at 300 °C. The shared entropies' error can be tenfold too, and isn't in the spread."}, "known_errors": ["Against measurements on small molecules, ωB97M-V missed three of our five marks. Its reaction enthalpies are off by 7 kJ/mol on average (8%) in 27 cases with no transition metal, which passed, and by 20 (24%) in 14 with one, which missed. Its 16 rates of abstraction are off threefold on average, which passed. Its 12 other rates are off twentyfold, and their changes between like cases by 106%, which missed. The worst are its only two of transition metals: Ti(NMe2)4 with NH3 is ten million times too slow, for no known reason, and Fe(CO)4 with H2, which changes spin, 20,000 times too fast. Its 20 activation energies are off by 7 kJ/mol (42%), which missed. In that order CCSD(T), which lacks that Ti case, is off by 6%, 16%, elevenfold, eightfold and 21%. Four more cases have no calculated rate. Nearly all the rates are of silanes and germanes, and none is of Mo, W, Ru, Rh or Ir, nor of an exchange between centres, a silylation, an addition to an oxo or a transfer of O.", "In 47 random cases with a rate, most of them small, a separate search from other random starts gave one over ten times higher in 1 (2%), by 300,000 times, and over ten times lower in 2.", "DFT refines only the potential's lowest saddle for a stage, unless that fails. ", "No site's model was checked against a measurement on a surface. So a small difference between two sites may be chance."], "molecules": {"Ru(EtCp)(dmpd)": {"spin": "singlet", "reacting_bonds": ["Ru–C 2.18 Å, order 0.47; summed over that group's 5 donor atoms, 2.23"], "charges_e": ["Ru +0.34"], "dipole_D": 1.03, "symmetry_number": 1}, "Si(NH2)4": {"spin": "singlet", "reacting_bonds": ["H–N 1.01 Å, order 0.95"], "dipole_D": 0.01, "symmetry_number": 4}, "Ru(NHSi(NH2)3)(dmpd)": {"spin": "singlet", "reacting_bonds": ["Ru–N 1.96 Å, order 0.68"], "charges_e": ["Ru +0.36"], "dipole_D": 2.82, "symmetry_number": 1}, "EtCpH": {"spin": "singlet", "reacting_bonds": ["H–C 1.11 Å, order 0.92"], "dipole_D": 0.76, "symmetry_number": 1}}, "reaction_enthalpy_at_298_K_kJ_mol": {"ωB97M-V": 167.0, "PW6B95-D3(BJ)": 165.4, "PBE0-D3(BJ)": 160.5, "r²SCAN-D4": 150.0, "range": "17.0 kJ/mol, 11% of their mean size", "signs": "agree"}, "of_which_zero_point_kJ_mol": -2.2, "reaction_entropy_at_298_K_J_mol_K": 28.9, "ωB97M-V_reaction_free_energy_at_1_bar_kJ_mol": {"100 °C": 156.8, "200 °C": 154.8, "300 °C": 153.1, "400 °C": 151.6}, "paths": [{"whole_spin": "singlet", "tries": 248, "path": "The lowest found. A lower one may exist.", "stages": [{"saddle_between": "the reactants' complex and the products' complex, by descents on the potential, whose saddle is like this one", "imaginary_mode_cm-1": "1249i", "enthalpy_over_the_free_reactants_at_298_K_kJ_mol": {"ωB97M-V": 157.8, "PW6B95-D3(BJ)": 156.1, "PBE0-D3(BJ)": 140.6, "r²SCAN-D4": 128.1, "range": "29.7 kJ/mol, 20% of their mean size", "signs": "agree"}, "of_which_zero_point_kJ_mol": -5.6, "entropy_at_298_K_J_mol_K": -201.7, "parting": ["Ru–C 2.44 Å, order 0.40; summed over that group's 5 donor atoms, 0.78", "H–N 1.41 Å, order 0.29"], "forming": ["Ru–N 2.14 Å, order 0.47", "H–C 1.31 Å, order 0.58"], "other_bonds_between_the_two": ["Ru–N 2.16 Å, order 0.45"], "charge_on_the_first_reactants_atoms_e": -0.04, "structure_Å": "Ru 0.00 0.00 0.00; C -1.24 -0.57 -1.67; H -0.93 -0.36 -2.70; H -1.59 -1.59 -1.52; C -1.83 0.54 -1.00; C -2.14 1.81 -1.77; H -1.52 1.90 -2.67; H -2.02 2.72 -1.17; H -3.19 1.76 -2.10; C -2.05 0.58 0.42; H -2.40 1.53 0.84; C -1.59 -0.39 1.35; C -1.02 -1.63 0.89; H -0.54 -2.22 1.68; H -1.56 -2.26 0.18; C -1.60 -0.03 2.82; H -1.42 1.04 2.98; H -2.58 -0.29 3.26; H -0.84 -0.60 3.37; C 5.49 2.30 -0.64; H 5.32 2.93 -1.52; H 6.49 2.51 -0.25; H 5.48 1.25 -0.99; C 4.42 2.56 0.42; H 4.61 1.94 1.32; H 4.51 3.60 0.78; C 3.00 2.34 -0.04; C 2.57 1.76 -1.20; H 3.20 1.38 -2.01; C 1.10 1.79 -1.24; H 0.53 1.67 -2.15; C 0.67 2.43 -0.07; H -0.32 2.83 0.13; C 1.83 2.66 0.79; H 1.85 3.45 1.54; N 4.12 -0.89 0.80; H 4.45 -0.14 0.21; H 4.70 -0.97 1.62; Si 2.43 -1.08 0.99; N 1.72 -1.13 -0.65; H 1.46 -2.06 -0.97; H 2.24 -0.66 -1.38; N 1.41 0.14 1.60; H 1.09 0.04 2.55; H 1.76 1.49 1.39; N 2.27 -2.56 1.84; H 2.92 -3.32 1.68; H 1.41 -2.86 2.25"}], "lowest_complexes_found": [{"what": "the products' complex", "enthalpy_over_the_free_reactants_at_298_K_kJ_mol": {"ωB97M-V": 123.9, "PW6B95-D3(BJ)": 124.8, "PBE0-D3(BJ)": 117.3, "r²SCAN-D4": 101.7, "range": "23.1 kJ/mol, 20% of their mean size", "signs": "agree"}, "entropy_at_298_K_J_mol_K": -194.7, "parting": ["Ru–C 2.21 Å, order 0.58; summed over that group's 5 donor atoms, 1.21", "H–N 2.46 Å, order 0.00"], "forming": ["Ru–N 2.11 Å, order 0.55", "H–C 1.10 Å, order 0.89"], "other_bonds_between_the_two": ["Ru–N 2.15 Å, order 0.51"], "charge_on_the_first_reactants_atoms_e": 0.13}]}], "rates": {"°C": [100, 200, 300, 400], "log10_rate_constant_cm3_per_molecule_and_s": {"ωB97M-V": [-39.1, -34.3, -31.2, -29.0], "PW6B95-D3(BJ)": [-38.9, -34.1, -31.0, -28.8], "PBE0-D3(BJ)": [-36.7, -32.4, -29.6, -27.6], "r²SCAN-D4": [-35.0, -31.1, -28.5, -26.7], "range": [4.1, 3.2, 2.7, 2.3]}, "ωB97M-V_log10_chance_per_collision": [-29.5, -24.8, -21.7, -19.5], "ωB97M-V_limited_at_300_°C_by": "a saddle", "ωB97M-V_tunnelling_factor_at_the_highest_saddle": [1.0, 1.0, 1.0, 1.0]}, "doubts": ["Some of these results are doubtful; see the notes after them."], "notes_on_the_results": {"doubts": ["In the product the new group has bent back and binds the metal again (Ru–N 2.21 Å, order 0.36), which lowers its enthalpy and entropy. A surface may not allow that, unless it's by a neighbouring group of the site itself.", "The highest saddle is also held by another of the model's groups (Ru–N 2.16 Å, order 0.45). Unless that is a neighbouring group of the site itself, a surface may not offer it, so the saddle may lie too low."]}, "run_times": ["search over shapes, conformers and spins, with the learned potential OrbMol-v2, 2 runs (31 to 35 atoms): 311 to 333 s each on 16 vCPUs (AMD EPYC).", "ωB97X-D3(BJ) relaxations and vibrations, and single points in four functionals, in PySCF, 2 runs (31 to 35 atoms): 6,676 to 7,988 s each on 16 vCPUs (AMD EPYC).", "search over shapes, conformers and spins, with the learned potential OrbMol-v2, 2 runs (13 to 17 atoms): 39 to 44 s each on 4 vCPUs (AMD EPYC).", "ωB97X-D3(BJ) relaxations and vibrations, and single points in four functionals, in PySCF (13 atoms): 249 s on 8 vCPUs (AMD EPYC).", "ωB97X-D3(BJ) relaxations and vibrations, and single points in four functionals, in PySCF (17 atoms): 633 s on 4 vCPUs (AMD EPYC).", "search for a reaction's path, with the learned potential OrbMol-v2 (48 atoms): 5,496 s on 16 vCPUs (AMD EPYC).", "ωB97X-D3(BJ) saddle search and vibrations, and single points in four functionals, in PySCF (48 atoms): 13,585 s on 32 vCPUs (AMD EPYC).", "ωB97X-D3(BJ) relaxation of a complex, its vibrations, and single points in four functionals, in PySCF (48 atoms): 15,814 s on 32 vCPUs (AMD EPYC).", "search for a reaction's path, with the learned potential OrbMol-v2 (48 atoms): 1,848 s on 32 vCPUs (Intel Xeon)."]}